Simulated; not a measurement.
{"material": "Ibam SiS₂(010) on Pmc2₁ InGaN₂(100) [wurtzite (11-20)]", "family": "junctions of semiconductors and insulators", "design": {"substrate": "InGaN2", "film": "SiS2", "fit": 1}, "method": "One abrupt interface between two stoichiometric slabs in vacuum, at 0 K, with the film strained to the substrate. Indices are on the axes of each space group's standard setting. Each crystal was relaxed beforehand in r²SCAN+rVV10 in VASP. The learned potential PET-MAD ranked its faces and endings, and with D3 chose the arrangement, and but for magnetic metals and some other magnets set the film's thinning and inner displacements and each slab's far face, which DFT holds as they are. r²SCAN+rVV10 in our DFT code (PAW, 480 eV, dipole correction) relaxed up to 6 Å on each side of the interface, and the same atoms of each slab alone, for up to three pairs of endings. The values are those of the pair with the highest work of separation less the cost of its two cuts, which is the potential's less what the bare slabs gain in DFT. Band edges are those of the unstrained bulk crystals in HSE06, plus any spin–orbit shift from r²SCAN in VASP, lined up by the atoms' potentials in each slab's middle, and followed to the interface along any field there.", "check_against_measurements": {"summary": "The valence offsets were compared with published measurements on 103 pairs, whatever face was measured, and the conduction offsets on 40, many of them derived from measured gaps. They were 0.91 and 0.93 eV off (root mean square). Half of the valence offsets were within 0.38 eV, but 19 missed by over 1 eV, and the worst by 3.9 eV. Sorted afterwards, those with a face that is said to be made neutral by a partly filled plane, or with a warning of a field, did no better than predicting no change, and those with a gap of over 6 eV were about 1.2 eV off. The work and the dipole are unchecked. About a fifth of the library was added after this comparison: most of its magnets, ordered alloys and semimetals, every crystal of over 24 atoms, and those with Pr, Nd or a noble gas.", "properties": {"valence offset": {"bar": "missed, with a mean error in a change of 0.92 eV, against a bar of 0.35 and 1.76 for predicting no change", "least_change_taken_as_resolved": "0.95 eV"}, "conduction offset": {"bar": "missed, with a mean error in a change of 0.70 eV, against a bar of 0.35 and 1.42 for predicting no change", "least_change_taken_as_resolved": "0.95 eV"}}}, "known_limit": "Our DFT code often warns that a k-mesh, which is shifted off Γ, lacks the crystal's symmetry. For 107 bulk crystals with that warning, the HSE06 gaps were within 0.1 eV of VASP's. Its effect on the slabs is untested.", "warnings": ["Under this face, InGaN₂'s ordered cell has planes with unlike shares of In and Ga, where a random alloy's are alike. So its bare levels and the values belong to this ordering and ending, and needn't be the alloy's.", "InGaN₂ is a small ordered cell, which stands for a crystal whose mixed atoms are usually disordered. Its gap and band edges may differ from a random one's by a few tenths of an eV.", "Nothing tests how far the two crystals would react in time, or whether this interface could be grown. Other faces, endings or oxygen contents can give very different values."], "substrate": {"formula": "InGaN2", "space_group": "Pmc2_1", "lattice_lengths_A": [3.341, 5.848, 5.45], "face": "(100)", "cells_in_the_ending": 1, "outer_planes_before_relaxing": "Ga₂N₂, In₂N₂ at 1.7 Å", "on_the_relaxed_bare_face": "each element's outermost atom lies at a depth of 0.0 Å for N, 0.3 Å for Ga and 1.6 Å for In", "hse06_gap_eV": 1.59, "r2scan_rvv10_gap_without_spin_orbit_coupling_eV": 0.82, "spin_orbit_coupling_included": true, "bare_ionisation_energy_eV": 6.71, "bare_electron_affinity_eV": 5.12}, "film": {"formula": "SiS2", "space_group": "Ibam", "lattice_lengths_A": [5.58, 9.494, 5.525], "face": "(010)", "cells_in_the_ending": 1, "outer_planes_before_relaxing": "S₂, Si₂ at 1.1 Å, S₂ at 2.3 Å", "on_the_relaxed_bare_face": "each element's outermost atom lies at a depth of 0.0 Å for S and 1.1 Å for Si", "note": "The lattice lengths are the unstrained crystal's, and the bare levels the strained film's.", "hse06_gap_eV": 3.88, "r2scan_rvv10_gap_without_spin_orbit_coupling_eV": 3.13, "spin_orbit_coupling_included": false, "bare_ionisation_energy_eV": 6.85, "bare_electron_affinity_eV": 2.98}, "fit": "1 cell of SiS₂(010) on 1 of InGaN₂(100), with [001] along [001], in 31.9 Å² and 80 atoms; the film is strained by +4.8% and −1.4% in the plane and −2.9% along its normal", "values": {"valence_offset_eV": -1.21, "conduction_offset_eV": 1.07, "work_of_separation_J_per_m2": 0.46, "shortest_distance_across_A": 2.75, "interface_dipole_eV": -1.07, "alignment": "straddling (type I), with the lower conduction edge in InGaN₂ and the higher valence edge in InGaN₂"}, "standard_errors": {"work_of_separation_J_per_m2": 0.02, "valence_offset_eV": 0.44, "conduction_offset_eV": 0.44, "interface_dipole_eV": 0.15, "shortest_distance_across_A": 0.06}, "definitions": {"valence_offset_eV": "The film's valence edge less the substrate's.", "conduction_offset_eV": "The film's conduction edge less the substrate's.", "work_of_separation_J_per_m2": "The energy to part the interface into two relaxed slabs, with the film still strained.", "shortest_distance_across_A": "The shortest distance between an atom of the substrate and one of the film.", "interface_dipole_eV": "How far joining raises the film's levels against the substrate's, from where a common vacuum level puts them.", "standard_errors": "Rough allowances for tied endings, a field in a slab, charge in r²SCAN's bands or a semimetal's gap on the k-mesh. They aren't statistical, and leave out the method's own error."}, "search": ["the learned potential PET-MAD, with D3's dispersion, relaxed 32 placings of 2 pairs of endings, and has a work of separation of 0.46 J/m² for this one", "InGaN₂ ends, before relaxing and in one cell of its face, in Ga₂N₂, In₂N₂ at 1.7 Å", "SiS₂ ends, before relaxing and in one cell of its face, in S₂, Si₂ at 1.1 Å, S₂ at 2.3 Å", "InGaN₂'s indices are on its ordered cell's axes, and its (100) is the (11-20) face of its parent wurtzite"], "other_endings": ["in the same DFT with InGaN₂ ending in In₂N₂, Ga₂N₂ at 1.7 Å, which ranks 0.04 J/m² behind: valence offset −2.10 eV, conduction offset +0.18 eV, dipole −0.78 eV and work of separation 0.42 J/m², with a bare ionisation energy of 5.53 eV for InGaN₂ and S–In nearest across (its joined cell's furthest atom, of In, moved 0.20 Å)", "another pair of endings ties with the first, in this ranking or in the potential's alone, so its values could have come first"], "bonding": "shortest distance across 2.75 Å (S–Ga, the film's atom first); contacts within 1.17 times their covalent radii and 0.7 Å of both atoms' shortest: none", "structure": {"cell_A": [[5.45, 0.0, 0.0], [0.0, 5.848, 0.0], [0.0, 0.0, 53.76]], "symbols": "In In N N Ga Ga N N In In N N Ga Ga N N In In N N Ga Ga N N In In N N Ga Ga N N In In N N Ga Ga N N In In N N Ga Ga N N In In N N Ga Ga N N S S Si Si S S S S Si Si S S S S Si Si S S S S Si Si S S", "substrate_atoms": 56, "positions_from_the_learned_potential_A": [[0.11, 4.96, 7.01], [2.84, 0.89, 7.01], [2.16, 4.76, 6.9], [4.89, 1.09, 6.9], [2.73, 3.87, 8.52], [0.0, 1.98, 8.52], [4.67, 3.75, 8.51], [1.95, 2.1, 8.51], [0.0, 4.83, 10.22], [2.73, 1.01, 10.22], [2.18, 4.77, 10.22], [4.9, 1.08, 10.22], [2.73, 3.86, 11.88], [0.01, 1.99, 11.88], [4.68, 3.76, 11.88], [1.95, 2.09, 11.88], [0.0, 4.84, 13.55], [2.73, 1.01, 13.55], [2.17, 4.77, 13.55], [4.9, 1.08, 13.55], [2.73, 3.86, 15.22], [0.01, 1.99, 15.22], [4.68, 3.76, 15.22], [1.95, 2.09, 15.22], [0.0, 4.84, 16.89], [2.73, 1.01, 16.89], [2.17, 4.77, 16.89], [4.9, 1.08, 16.89], [2.73, 3.86, 18.56], [0.01, 1.99, 18.56], [4.68, 3.76, 18.56], [1.95, 2.09, 18.56], [0.0, 4.84, 20.23], [2.73, 1.01, 20.23], [2.17, 4.77, 20.23], [4.9, 1.08, 20.23], [2.73, 3.86, 21.9], [0.01, 1.99, 21.9], [4.68, 3.76, 21.9], [1.95, 2.09, 21.9], [0.0, 4.84, 23.57], [2.73, 1.01, 23.57], [2.17, 4.77, 23.57], [4.9, 1.08, 23.57], [2.74, 3.85, 25.21], [0.01, 2.0, 25.21], [4.68, 3.78, 25.26], [1.96, 2.07, 25.26], [5.43, 4.88, 26.99], [2.7, 0.97, 26.99], [2.15, 4.76, 26.87], [4.87, 1.09, 26.87], [2.8, 3.66, 28.31], [0.08, 2.19, 28.31], [4.62, 3.79, 28.62], [1.9, 2.05, 28.62], [1.83, 1.75, 46.85], [4.56, 4.08, 46.86], [0.47, 2.92, 45.71], [3.2, 2.92, 45.71], [1.83, 4.1, 44.58], [4.56, 1.75, 44.57], [4.56, 4.66, 42.13], [1.84, 1.19, 42.13], [3.2, 5.85, 41.02], [0.47, 0.0, 41.01], [4.56, 1.19, 39.9], [1.84, 4.65, 39.9], [1.84, 1.73, 37.52], [4.56, 4.12, 37.52], [0.47, 2.92, 36.41], [3.2, 2.92, 36.41], [1.83, 4.11, 35.29], [4.56, 1.73, 35.29], [4.56, 4.67, 32.9], [1.84, 1.18, 32.89], [3.19, 5.83, 31.77], [0.46, 0.01, 31.77], [4.54, 1.2, 30.68], [1.81, 4.64, 30.68]], "relaxed_positions_A": [[0.11, 4.96, 7.01], [2.84, 0.89, 7.01], [2.16, 4.76, 6.9], [4.89, 1.09, 6.9], [2.73, 3.87, 8.52], [0.0, 1.98, 8.52], [4.67, 3.75, 8.51], [1.95, 2.1, 8.51], [0.0, 4.83, 10.22], [2.73, 1.01, 10.22], [2.18, 4.77, 10.22], [4.9, 1.08, 10.22], [2.73, 3.86, 11.88], [0.01, 1.99, 11.88], [4.68, 3.76, 11.88], [1.95, 2.09, 11.88], [0.0, 4.84, 13.55], [2.73, 1.01, 13.55], [2.17, 4.77, 13.55], [4.9, 1.08, 13.55], [2.73, 3.86, 15.22], [0.01, 1.99, 15.22], [4.68, 3.76, 15.22], [1.95, 2.09, 15.22], [0.0, 4.84, 16.89], [2.73, 1.01, 16.89], [2.17, 4.77, 16.89], [4.9, 1.08, 16.89], [2.73, 3.86, 18.56], [0.01, 1.99, 18.56], [4.68, 3.76, 18.56], [1.95, 2.09, 18.56], [0.0, 4.84, 20.23], [2.73, 1.01, 20.23], [2.17, 4.77, 20.23], [4.9, 1.08, 20.23], [2.73, 3.86, 21.9], [0.01, 1.99, 21.9], [4.68, 3.76, 21.9], [1.95, 2.09, 21.9], [0.0, 4.84, 23.57], [2.73, 1.01, 23.57], [2.17, 4.77, 23.57], [4.9, 1.08, 23.57], [2.74, 3.84, 25.21], [0.01, 2.0, 25.21], [4.68, 3.78, 25.26], [1.96, 2.07, 25.26], [5.43, 4.88, 26.98], [2.71, 0.97, 26.98], [2.15, 4.76, 26.87], [4.87, 1.09, 26.87], [2.82, 3.65, 28.3], [0.09, 2.2, 28.3], [4.64, 3.8, 28.63], [1.91, 2.05, 28.63], [1.83, 1.75, 46.83], [4.56, 4.09, 46.83], [0.47, 2.92, 45.69], [3.19, 2.92, 45.68], [1.83, 4.1, 44.55], [4.56, 1.75, 44.55], [4.56, 4.66, 42.11], [1.83, 1.19, 42.1], [3.19, 5.85, 40.99], [0.47, 0.0, 40.99], [4.56, 1.19, 39.88], [1.83, 4.65, 39.88], [1.83, 1.73, 37.5], [4.56, 4.12, 37.5], [0.47, 2.92, 36.38], [3.19, 2.92, 36.38], [1.83, 4.11, 35.27], [4.56, 1.73, 35.27], [4.56, 4.68, 32.89], [1.83, 1.17, 32.89], [3.18, 5.83, 31.76], [0.46, 0.01, 31.76], [4.54, 1.22, 30.68], [1.82, 4.62, 30.68]], "largest_force_eV_per_A": 0.027}, "run_times": ["structure search with the learned potential PET-MAD and D3 (80 atoms): 174 s on 16 vCPUs (AMD EPYC).", "r²SCAN+rVV10 potentials and edges of a bulk crystal in our DFT code, 2 runs (6 to 8 atoms): 4 s each on 16 vCPUs (AMD EPYC).", "HSE06 band edges of a bulk crystal in our DFT code, 2 runs (6 to 8 atoms): 7 to 22 s each on 16 vCPUs (AMD EPYC).", "r²SCAN+rVV10 relaxation of a slab in our DFT code, 5 runs (24 to 80 atoms): 45 to 293 s each on 16 vCPUs (Intel Xeon).", "r²SCAN+rVV10 single point of a slab in our DFT code, 5 runs (24 to 80 atoms): 14 to 128 s each on 16 vCPUs (AMD EPYC, Intel Xeon)."]}